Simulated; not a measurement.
{"series": "Adsorption of the compounds M(NMe2)4 on Ir(111), with a quarter layer of O in fcc hollows (2×2)", "what_changes": "the central atom M", "about": "These values are gathered from the members' own records, and the series may have further members that aren't given here. A pair of members is compared in the methods that have both. The methods disagree on it if two put it in opposite orders, each by more than any stated margin, and it's otherwise too close to tell if one is within that margin. Signs are counted likewise. A percentage is null where the mean size is within the margin. Agreement between methods doesn't show that they're right.", "quantities": [{"quantity": "adsorption energy, in eV", "methods_and_checks": ["Plane-wave PAW DFT, with one adsorbate in a periodic slab's cell. A learned potential proposed the poses, r²SCAN+rVV10 relaxed the best, and the other functionals took its lowest structure, which they relaxed again on metals and left as it was elsewhere, so another form may be lower in them. Each value is for the lowest structure found in which the adsorbate stays whole, counted from the clean slab and the free adsorbate, and is negative for binding. A member that reacted in every start, or in effect in its lowest structure, is missing. Reactions weren't searched for and no barrier was calculated, so a member with no remark on a lower product may be only metastable too. Members can also differ in their cell, as each one's coverage shows, and unlike surfaces in their slab's thickness and in how fully they're ended."], "members": [{"member": "Ti(NMe2)4", "note": "1.0 per nm²; Ti bonded to the surface's O at 2.04 Å, with 2 Ti–N bonds much stretched; its class is unchecked against measurements; its own record has a doubt", "r²SCAN+rVV10": -3.12, "rev-vdW-DF2": -2.48}, {"member": "Zr(NMe2)4", "note": "1.0 per nm²; Zr bonded to the surface's Ir at 2.79 Å; its class is unchecked against measurements", "r²SCAN+rVV10": -3.92, "rev-vdW-DF2": -3.24, "vdW-DF2": -2.25}, {"member": "Sn(NMe2)4", "note": "1.0 per nm²; Sn bonded to the surface's Ir at 2.67 Å, with 2 Sn–N bonds much stretched; its class is unchecked against measurements; its own record has a doubt", "r²SCAN+rVV10": -3.6}, {"member": "Hf(NMe2)4", "note": "1.0 per nm²; Hf bonded to the surface's Ir at 2.79 Å; its class is unchecked against measurements", "r²SCAN+rVV10": -3.8, "rev-vdW-DF2": -3.12, "vdW-DF2": -2.13}], "agreement": {"margin": 0.05, "all methods": {"on_each_member's_sign": {"agree": 3, "disagree": 0}, "on_each_pair's_order": {"agree": 3, "disagree": 0}}, "rev-vdW-DF2 against r²SCAN+rVV10": {"on_each_member's_sign": {"agree": 3, "disagree": 0}, "on_each_pair's_order": {"agree": 3, "disagree": 0}, "mean_difference": 0.667, "mean_absolute_difference_as_percent_of_the_mean_size": 18.5, "mean_absolute_difference_in_changes_between_members_as_percent_of_their_mean_size": 5.0}, "vdW-DF2 against r²SCAN+rVV10": {"on_each_member's_sign": {"agree": 2, "disagree": 0}, "on_each_pair's_order": {"agree": 1, "disagree": 0}, "mean_difference": 1.67, "mean_absolute_difference_as_percent_of_the_mean_size": 43.3, "mean_absolute_difference_in_changes_between_members_as_percent_of_their_mean_size": 0.0}}}]}